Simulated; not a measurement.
{"series": "Thermal ALD from RuCp2 and HCOOH", "what_changes": "the film or its face", "about": "These values are gathered from the members' own records, and the series may have further members that aren't given here. A pair of members is compared in the methods that have both. The methods disagree on it if two put it in opposite orders, each by more than any stated margin, and it's otherwise too close to tell if one is within that margin. Signs are counted likewise. A percentage is null where the mean size is within the margin. Agreement between methods doesn't show that they're right.", "quantities": [{"quantity": "the lowest temperature at which the film grows, limited or not, in K", "methods_and_checks": ["Our own mean-field simulations of thermal ALD on one face of the film, every 25 °C from 50 to 650 °C, with rate constants from plane-wave DFT: rev-vdW-DF2's structures and vibrations, and each functional's single points. Doses are 10 Pa of the precursor for 2 s and 100 Pa of each co-reactant for 10 s. optB88-vdW is close kin to rev-vdW-DF2, and RPBE has no dispersion, which can give a molecule a false barrier to landing. The model has only the film's own surface and buries free carbon only where a quantity says so, so it can miss the decomposition that ends a real window. It assumes that by-products never return, so that an uphill cycle can run, that a dose of Si or B limits itself, and that just one layer of a compound film can react in a cycle, and mixes freely. It also assumes that H and a co-reactant's own species don't crowd the precursor's, though in DFT's layers they do. Many windows rest on that, so a note gives rev-vdW-DF2's value with shared crowding where it differs. Each cycle has its own list of steps, whose choice can change a carbon-bearing precursor's growth hundreds of times, and decide whether there is any. A full layer can jam, since a step's products need their whole size in it, which can give a false lack of growth. Growth can be very sensitive to those sizes: making one residue 7% smaller cut one cycle's a hundredfold, and giving fragments that differ only in H their own sizes, in place of one, moved some onsets by over 200 K, in several functionals alike. Growth counts as the film's where it's near its composition, the precursor doesn't go on depositing with its residues, and no one foreign solid stays favoured, with over one atom a nm² of its foreign elements on the face, through all the doses (in unlimited growth, the precursor's) of the last cycle, or of most of the last ones where they swing. One usually is after some dose, so a real film may be impure. Growth doesn't count as self-limited where a longer dose of the precursor, or of a co-reactant with Al or Zn, was found to raise the deposit steeply, to several layers. All four functionals put every checked deposition from a halide, a carbonyl or RuO4 too far uphill, by about half of its enthalpy's mean size, so a lack of growth, or etching, may be false even where they agree. This model missed our pass mark against published processes (70% of each outcome right, and temperatures within 50 K, better than guessing their median and 75% in order). So did an earlier version, whose cases guided its changes. It ran at its own doses, on flat faces, and is fitted to no case, but wasn't built blind to any. Growth counted, self-limited or not, at any temperature that the paper tried, unless one foreign solid stayed favoured. The figures are rev-vdW-DF2's. Its new cases are too few for a pass. Of 6 processes that grew the metal, it grew it in 3, but all of those are just old cases with one more dose. In 6 that grew an oxide or a nitride, it grew no metal, but nothing else either. For 7 precursors, its temperatures of decomposition were a mean 219 K from the published ones (42% of the absolute temperature; +162 K with its sign), or 120 K (23%; +40 K) if their carbon can become graphite, against 85 K for guessing their median. Many of the published ones are only upper bounds, and one is disputed. On the old cases, which are no test of the changes, it grew the metal in 19 of the 24 that did (RPBE in 4, and rev-vdW-DF2 in 2 if every adsorbate crowds every other), and wrongly in 3 of the 11 that didn't. It was off by 78 K (16%; +58 K) in 18 lowest reported temperatures of growth, against 47 K for guessing, and by 267 K (50%; +255 K) in 8 of decomposition, or 126 K (24%; +37 K) with graphite, against 86 K. Temperatures outside 50 to 650 °C count as those ends, and without graphite 9 of the 15 precursors didn't decompose below 650 °C. Most of the processes that grew the metal burn the ligands of Ru, Rh or Ir, and none confirms the model's growth from a chloride, or of a silicide or an aluminide. The model also missed our pass mark on published processes for Co, Cu, Ni, Pt, W and four nitrides, with no silicide or aluminide among them. They were listed beforehand, but the model was then changed after runs on closely related cycles, and a few weren't calculated. In rev-vdW-DF2 it grew the metal in 13 of 15 that did (7 if every adsorbate crowds every other, and 4 in RPBE), though two of those were only a Cu precursor's own decomposition. The count stayed at 13 until more of nitrogen's steps were added, which made it 14, but that came after these results had been seen, so the gain is no test. It grew the metal in just 2 of 12 more that had been set aside as poorer tests. It grew a conducting nitride in 2 of 10 that did, and only from 450 °C. Of 28 that gave an oxide, another nitride or nothing, it wrongly grew the conductor in 11 (4 with that crowding), and nothing in 14. With O₂ or O₃ as the only co-reactant, all 12 processes of Co, Cu, Ni and W really gave oxides, but it gave the metal in 7. It was off by a mean 122 K (23% of the absolute temperature; +89 K with its sign) in 11 lowest reported temperatures of growth, most of all on the nitrides, against 79 K for guessing their median. In 11 temperatures of decomposition, many only bounds and none on Cu or Ni, it was off by 264 K (51%; +264 K), or 135 K (26%; +84 K) with graphite, against 66 K. Those figures count as 650 °C the 2 that didn't grow below that, and the 7 that didn't decompose (1 with graphite)."], "members": [{"member": "Ru(0001)", "note": "None up to 923 K in RPBE. With shared crowding, 773 K. The cycles already deposit from 623 K in rev-vdW-DF2 (solid C), 648 K in r²SCAN+rVV10 (solid C) and 623 K in optB88-vdW (solid C), and only the favouring of that solid keeps this from counting. How much of it would form wasn't calculated. At 400 °C, in most or all of the last cycles, rev-vdW-DF2 favours solid C after RuCp2, by 0.91 eV an atom. The model keeps such atoms on top, for another dose to remove, so a real film may be less pure, or that solid. The precursor's carbon has no sink in the model's main runs, so any that stays shuts the face, and limits the growth by assumption. A lack of deposition by the precursor alone, or a window's upper end, is therefore no sign that it's stable. In the other limit, if its carbon can also become graphite with no barrier, which may be too easy, the precursor alone first goes on depositing at 375 °C in rev-vdW-DF2. Only bare C atoms and chains become graphite, so any other fragments can jam the face, and delay that by over 100 K. At 400 °C in rev-vdW-DF2; 375 to 425 °C in optB88-vdW the cycles don't settle, but swing, and their mean is given. Such swings need the model's uniform layer, and may not be real.", "rev-vdW-DF2": 673.0, "r²SCAN+rVV10": 723.0, "optB88-vdW": 698.0}, {"member": "Ru(10-11)", "note": "None up to 923 K in RPBE. With shared crowding, 698 K. The cycles already deposit from 598 K in rev-vdW-DF2 (solid C), 648 K in r²SCAN+rVV10 (solid C) and 598 K in optB88-vdW (solid C), and only the favouring of that solid keeps this from counting. How much of it would form wasn't calculated. At 375 °C rev-vdW-DF2 favours solid C after RuCp2, by 0.74 eV an atom. The model keeps such atoms on top, for another dose to remove, so a real film may be less pure, or that solid. The precursor's carbon has no sink in the model's main runs, so any that stays shuts the face, and limits the growth by assumption. A lack of deposition by the precursor alone, or a window's upper end, is therefore no sign that it's stable. In the other limit, if its carbon can also become graphite with no barrier, which may be too easy, the precursor alone first goes on depositing at 325 °C in rev-vdW-DF2. Only bare C atoms and chains become graphite, so any other fragments can jam the face, and delay that by over 100 K.", "rev-vdW-DF2": 623.0, "r²SCAN+rVV10": 698.0, "optB88-vdW": 648.0}, {"member": "Ru(10-15)", "note": "With shared crowding, 598 K. At 325 °C rev-vdW-DF2 favours solid C after RuCp2, by 0.59 eV an atom. The model keeps such atoms on top, for another dose to remove, so a real film may be less pure, or that solid. In the model all sites are alike, and each fragment and top has the best place that was found, so on this face every site can act as the step's edge, and the terraces have no paths of their own. As the precursor lands, a ligand already lets go of much of its hold on the metal, so its binding includes that, and its first barriers aren't those of the whole molecule. Whether a search finds such a form is partly chance, and can make similar precursors' binding differ by over 2 eV. The precursor's carbon has no sink in the model's main runs, so any that stays shuts the face, and limits the growth by assumption. A lack of deposition by the precursor alone, or a window's upper end, is therefore no sign that it's stable. In the other limit, if its carbon can also become graphite with no barrier, which may be too easy, the precursor alone first goes on depositing at 300 °C in rev-vdW-DF2. Only bare C atoms and chains become graphite, so any other fragments can jam the face, and delay that by over 100 K. At 350 °C in RPBE, where no growth is given, Ru starts to deposit within 200 more cycles, though perhaps not as the pure film. A functional was run so long at one temperature at most, so growth may start late at others too. At 250 °C in rev-vdW-DF2; 300 °C in r²SCAN+rVV10; 225 °C in optB88-vdW; 375 °C in RPBE the cycles don't settle, but swing, and their mean is given. Such swings need the model's uniform layer, and may not be real.", "rev-vdW-DF2": 523.0, "r²SCAN+rVV10": 598.0, "optB88-vdW": 498.0, "RPBE": 648.0}], "agreement": {"margin": 25.0, "all methods but RPBE": {"on_each_member's_sign": {"agree": 3, "disagree": 0}, "on_each_pair's_order": {"agree": 2, "disagree": 0, "too_close_to_tell": 1}}, "all methods": {"on_each_member's_sign": {"agree": 3, "disagree": 0}, "on_each_pair's_order": {"agree": 2, "disagree": 0, "too_close_to_tell": 1}}, "r²SCAN+rVV10 against rev-vdW-DF2": {"on_each_member's_sign": {"agree": 3, "disagree": 0}, "on_each_pair's_order": {"agree": 2, "disagree": 0, "too_close_to_tell": 1}, "mean_difference": 66.7, "mean_absolute_difference_as_percent_of_the_mean_size": 11.0, "mean_absolute_difference_in_changes_between_members_as_percent_of_their_mean_size": 16.7}, "optB88-vdW against rev-vdW-DF2": {"on_each_member's_sign": {"agree": 3, "disagree": 0}, "on_each_pair's_order": {"agree": 3, "disagree": 0}, "mean_difference": 8.33, "mean_absolute_difference_as_percent_of_the_mean_size": 4.1, "mean_absolute_difference_in_changes_between_members_as_percent_of_their_mean_size": 33.3}}}, {"quantity": "the lowest temperature at which one dose of the precursor by itself leaves a C atom a nm² in broken ligands, in K", "methods_and_checks": ["Our own mean-field simulations of thermal ALD on one face of the film, every 25 °C from 50 to 650 °C, with rate constants from plane-wave DFT: rev-vdW-DF2's structures and vibrations, and each functional's single points. Doses are 10 Pa of the precursor for 2 s and 100 Pa of each co-reactant for 10 s. optB88-vdW is close kin to rev-vdW-DF2, and RPBE has no dispersion, which can give a molecule a false barrier to landing. The model has only the film's own surface and buries free carbon only where a quantity says so, so it can miss the decomposition that ends a real window. It assumes that by-products never return, so that an uphill cycle can run, that a dose of Si or B limits itself, and that just one layer of a compound film can react in a cycle, and mixes freely. It also assumes that H and a co-reactant's own species don't crowd the precursor's, though in DFT's layers they do. Many windows rest on that, so a note gives rev-vdW-DF2's value with shared crowding where it differs. Each cycle has its own list of steps, whose choice can change a carbon-bearing precursor's growth hundreds of times, and decide whether there is any. A full layer can jam, since a step's products need their whole size in it, which can give a false lack of growth. Growth can be very sensitive to those sizes: making one residue 7% smaller cut one cycle's a hundredfold, and giving fragments that differ only in H their own sizes, in place of one, moved some onsets by over 200 K, in several functionals alike. Growth counts as the film's where it's near its composition, the precursor doesn't go on depositing with its residues, and no one foreign solid stays favoured, with over one atom a nm² of its foreign elements on the face, through all the doses (in unlimited growth, the precursor's) of the last cycle, or of most of the last ones where they swing. One usually is after some dose, so a real film may be impure. Growth doesn't count as self-limited where a longer dose of the precursor, or of a co-reactant with Al or Zn, was found to raise the deposit steeply, to several layers. All four functionals put every checked deposition from a halide, a carbonyl or RuO4 too far uphill, by about half of its enthalpy's mean size, so a lack of growth, or etching, may be false even where they agree. This model missed our pass mark against published processes (70% of each outcome right, and temperatures within 50 K, better than guessing their median and 75% in order). So did an earlier version, whose cases guided its changes. It ran at its own doses, on flat faces, and is fitted to no case, but wasn't built blind to any. Growth counted, self-limited or not, at any temperature that the paper tried, unless one foreign solid stayed favoured. The figures are rev-vdW-DF2's. Its new cases are too few for a pass. Of 6 processes that grew the metal, it grew it in 3, but all of those are just old cases with one more dose. In 6 that grew an oxide or a nitride, it grew no metal, but nothing else either. For 7 precursors, its temperatures of decomposition were a mean 219 K from the published ones (42% of the absolute temperature; +162 K with its sign), or 120 K (23%; +40 K) if their carbon can become graphite, against 85 K for guessing their median. Many of the published ones are only upper bounds, and one is disputed. On the old cases, which are no test of the changes, it grew the metal in 19 of the 24 that did (RPBE in 4, and rev-vdW-DF2 in 2 if every adsorbate crowds every other), and wrongly in 3 of the 11 that didn't. It was off by 78 K (16%; +58 K) in 18 lowest reported temperatures of growth, against 47 K for guessing, and by 267 K (50%; +255 K) in 8 of decomposition, or 126 K (24%; +37 K) with graphite, against 86 K. Temperatures outside 50 to 650 °C count as those ends, and without graphite 9 of the 15 precursors didn't decompose below 650 °C. Most of the processes that grew the metal burn the ligands of Ru, Rh or Ir, and none confirms the model's growth from a chloride, or of a silicide or an aluminide. The model also missed our pass mark on published processes for Co, Cu, Ni, Pt, W and four nitrides, with no silicide or aluminide among them. They were listed beforehand, but the model was then changed after runs on closely related cycles, and a few weren't calculated. In rev-vdW-DF2 it grew the metal in 13 of 15 that did (7 if every adsorbate crowds every other, and 4 in RPBE), though two of those were only a Cu precursor's own decomposition. The count stayed at 13 until more of nitrogen's steps were added, which made it 14, but that came after these results had been seen, so the gain is no test. It grew the metal in just 2 of 12 more that had been set aside as poorer tests. It grew a conducting nitride in 2 of 10 that did, and only from 450 °C. Of 28 that gave an oxide, another nitride or nothing, it wrongly grew the conductor in 11 (4 with that crowding), and nothing in 14. With O₂ or O₃ as the only co-reactant, all 12 processes of Co, Cu, Ni and W really gave oxides, but it gave the metal in 7. It was off by a mean 122 K (23% of the absolute temperature; +89 K with its sign) in 11 lowest reported temperatures of growth, most of all on the nitrides, against 79 K for guessing their median. In 11 temperatures of decomposition, many only bounds and none on Cu or Ni, it was off by 264 K (51%; +264 K), or 135 K (26%; +84 K) with graphite, against 66 K. Those figures count as 650 °C the 2 that didn't grow below that, and the 7 that didn't decompose (1 with graphite)."], "members": [{"member": "Ru(0001)", "note": "None up to 923 K in RPBE. Perhaps lower in rev-vdW-DF2, r²SCAN+rVV10 and optB88-vdW. The precursor's carbon has no sink in the model's main runs, so any that stays shuts the face, and limits the growth by assumption. A lack of deposition by the precursor alone, or a window's upper end, is therefore no sign that it's stable. In the other limit, if its carbon can also become graphite with no barrier, which may be too easy, the precursor alone first goes on depositing at 375 °C in rev-vdW-DF2. Only bare C atoms and chains become graphite, so any other fragments can jam the face, and delay that by over 100 K.", "rev-vdW-DF2": 323.0, "r²SCAN+rVV10": 323.0, "optB88-vdW": 323.0}, {"member": "Ru(10-11)", "note": "None up to 923 K in RPBE. Perhaps lower in rev-vdW-DF2, r²SCAN+rVV10 and optB88-vdW. The precursor's carbon has no sink in the model's main runs, so any that stays shuts the face, and limits the growth by assumption. A lack of deposition by the precursor alone, or a window's upper end, is therefore no sign that it's stable. In the other limit, if its carbon can also become graphite with no barrier, which may be too easy, the precursor alone first goes on depositing at 325 °C in rev-vdW-DF2. Only bare C atoms and chains become graphite, so any other fragments can jam the face, and delay that by over 100 K.", "rev-vdW-DF2": 323.0, "r²SCAN+rVV10": 323.0, "optB88-vdW": 323.0}, {"member": "Ru(10-15)", "note": "Perhaps lower in rev-vdW-DF2, r²SCAN+rVV10, optB88-vdW and RPBE. In the model all sites are alike, and each fragment and top has the best place that was found, so on this face every site can act as the step's edge, and the terraces have no paths of their own. As the precursor lands, a ligand already lets go of much of its hold on the metal, so its binding includes that, and its first barriers aren't those of the whole molecule. Whether a search finds such a form is partly chance, and can make similar precursors' binding differ by over 2 eV. The precursor's carbon has no sink in the model's main runs, so any that stays shuts the face, and limits the growth by assumption. A lack of deposition by the precursor alone, or a window's upper end, is therefore no sign that it's stable. In the other limit, if its carbon can also become graphite with no barrier, which may be too easy, the precursor alone first goes on depositing at 300 °C in rev-vdW-DF2. Only bare C atoms and chains become graphite, so any other fragments can jam the face, and delay that by over 100 K.", "rev-vdW-DF2": 323.0, "r²SCAN+rVV10": 323.0, "optB88-vdW": 323.0, "RPBE": 323.0}], "agreement": {"margin": 25.0, "all methods but RPBE": {"on_each_member's_sign": {"agree": 3, "disagree": 0}, "on_each_pair's_order": {"agree": 0, "disagree": 0, "too_close_to_tell": 3}}, "all methods": {"on_each_member's_sign": {"agree": 3, "disagree": 0}, "on_each_pair's_order": {"agree": 0, "disagree": 0, "too_close_to_tell": 3}}, "r²SCAN+rVV10 against rev-vdW-DF2": {"on_each_member's_sign": {"agree": 3, "disagree": 0}, "on_each_pair's_order": {"agree": 0, "disagree": 0, "too_close_to_tell": 3}, "mean_difference": 0.0, "mean_absolute_difference_as_percent_of_the_mean_size": 0.0, "mean_absolute_difference_in_changes_between_members_as_percent_of_their_mean_size": null}, "optB88-vdW against rev-vdW-DF2": {"on_each_member's_sign": {"agree": 3, "disagree": 0}, "on_each_pair's_order": {"agree": 0, "disagree": 0, "too_close_to_tell": 3}, "mean_difference": 0.0, "mean_absolute_difference_as_percent_of_the_mean_size": 0.0, "mean_absolute_difference_in_changes_between_members_as_percent_of_their_mean_size": null}}}, {"quantity": "the lowest temperature at which the precursor by itself goes on depositing if its carbon can also become graphite with no barrier, in K", "methods_and_checks": ["Our own mean-field simulations of thermal ALD on one face of the film, every 25 °C from 50 to 650 °C, with rate constants from plane-wave DFT: rev-vdW-DF2's structures and vibrations, and each functional's single points. Doses are 10 Pa of the precursor for 2 s and 100 Pa of each co-reactant for 10 s. optB88-vdW is close kin to rev-vdW-DF2, and RPBE has no dispersion, which can give a molecule a false barrier to landing. The model has only the film's own surface and buries free carbon only where a quantity says so, so it can miss the decomposition that ends a real window. It assumes that by-products never return, so that an uphill cycle can run, that a dose of Si or B limits itself, and that just one layer of a compound film can react in a cycle, and mixes freely. It also assumes that H and a co-reactant's own species don't crowd the precursor's, though in DFT's layers they do. Many windows rest on that, so a note gives rev-vdW-DF2's value with shared crowding where it differs. Each cycle has its own list of steps, whose choice can change a carbon-bearing precursor's growth hundreds of times, and decide whether there is any. A full layer can jam, since a step's products need their whole size in it, which can give a false lack of growth. Growth can be very sensitive to those sizes: making one residue 7% smaller cut one cycle's a hundredfold, and giving fragments that differ only in H their own sizes, in place of one, moved some onsets by over 200 K, in several functionals alike. Growth counts as the film's where it's near its composition, the precursor doesn't go on depositing with its residues, and no one foreign solid stays favoured, with over one atom a nm² of its foreign elements on the face, through all the doses (in unlimited growth, the precursor's) of the last cycle, or of most of the last ones where they swing. One usually is after some dose, so a real film may be impure. Growth doesn't count as self-limited where a longer dose of the precursor, or of a co-reactant with Al or Zn, was found to raise the deposit steeply, to several layers. All four functionals put every checked deposition from a halide, a carbonyl or RuO4 too far uphill, by about half of its enthalpy's mean size, so a lack of growth, or etching, may be false even where they agree. This model missed our pass mark against published processes (70% of each outcome right, and temperatures within 50 K, better than guessing their median and 75% in order). So did an earlier version, whose cases guided its changes. It ran at its own doses, on flat faces, and is fitted to no case, but wasn't built blind to any. Growth counted, self-limited or not, at any temperature that the paper tried, unless one foreign solid stayed favoured. The figures are rev-vdW-DF2's. Its new cases are too few for a pass. Of 6 processes that grew the metal, it grew it in 3, but all of those are just old cases with one more dose. In 6 that grew an oxide or a nitride, it grew no metal, but nothing else either. For 7 precursors, its temperatures of decomposition were a mean 219 K from the published ones (42% of the absolute temperature; +162 K with its sign), or 120 K (23%; +40 K) if their carbon can become graphite, against 85 K for guessing their median. Many of the published ones are only upper bounds, and one is disputed. On the old cases, which are no test of the changes, it grew the metal in 19 of the 24 that did (RPBE in 4, and rev-vdW-DF2 in 2 if every adsorbate crowds every other), and wrongly in 3 of the 11 that didn't. It was off by 78 K (16%; +58 K) in 18 lowest reported temperatures of growth, against 47 K for guessing, and by 267 K (50%; +255 K) in 8 of decomposition, or 126 K (24%; +37 K) with graphite, against 86 K. Temperatures outside 50 to 650 °C count as those ends, and without graphite 9 of the 15 precursors didn't decompose below 650 °C. Most of the processes that grew the metal burn the ligands of Ru, Rh or Ir, and none confirms the model's growth from a chloride, or of a silicide or an aluminide. The model also missed our pass mark on published processes for Co, Cu, Ni, Pt, W and four nitrides, with no silicide or aluminide among them. They were listed beforehand, but the model was then changed after runs on closely related cycles, and a few weren't calculated. In rev-vdW-DF2 it grew the metal in 13 of 15 that did (7 if every adsorbate crowds every other, and 4 in RPBE), though two of those were only a Cu precursor's own decomposition. The count stayed at 13 until more of nitrogen's steps were added, which made it 14, but that came after these results had been seen, so the gain is no test. It grew the metal in just 2 of 12 more that had been set aside as poorer tests. It grew a conducting nitride in 2 of 10 that did, and only from 450 °C. Of 28 that gave an oxide, another nitride or nothing, it wrongly grew the conductor in 11 (4 with that crowding), and nothing in 14. With O₂ or O₃ as the only co-reactant, all 12 processes of Co, Cu, Ni and W really gave oxides, but it gave the metal in 7. It was off by a mean 122 K (23% of the absolute temperature; +89 K with its sign) in 11 lowest reported temperatures of growth, most of all on the nitrides, against 79 K for guessing their median. In 11 temperatures of decomposition, many only bounds and none on Cu or Ni, it was off by 264 K (51%; +264 K), or 135 K (26%; +84 K) with graphite, against 66 K. Those figures count as 650 °C the 2 that didn't grow below that, and the 7 that didn't decompose (1 with graphite)."], "members": [{"member": "Ru(0001)", "note": "No temperature can be given in RPBE. With shared crowding, 623 K. The precursor's carbon has no sink in the model's main runs, so any that stays shuts the face, and limits the growth by assumption. A lack of deposition by the precursor alone, or a window's upper end, is therefore no sign that it's stable. In the other limit, if its carbon can also become graphite with no barrier, which may be too easy, the precursor alone first goes on depositing at 375 °C in rev-vdW-DF2. Only bare C atoms and chains become graphite, so any other fragments can jam the face, and delay that by over 100 K.", "rev-vdW-DF2": 648.0, "r²SCAN+rVV10": 673.0, "optB88-vdW": 623.0}, {"member": "Ru(10-11)", "note": "No temperature can be given in RPBE. The precursor's carbon has no sink in the model's main runs, so any that stays shuts the face, and limits the growth by assumption. A lack of deposition by the precursor alone, or a window's upper end, is therefore no sign that it's stable. In the other limit, if its carbon can also become graphite with no barrier, which may be too easy, the precursor alone first goes on depositing at 325 °C in rev-vdW-DF2. Only bare C atoms and chains become graphite, so any other fragments can jam the face, and delay that by over 100 K.", "rev-vdW-DF2": 598.0, "r²SCAN+rVV10": 623.0, "optB88-vdW": 598.0}, {"member": "Ru(10-15)", "note": "In the model all sites are alike, and each fragment and top has the best place that was found, so on this face every site can act as the step's edge, and the terraces have no paths of their own. As the precursor lands, a ligand already lets go of much of its hold on the metal, so its binding includes that, and its first barriers aren't those of the whole molecule. Whether a search finds such a form is partly chance, and can make similar precursors' binding differ by over 2 eV. The precursor's carbon has no sink in the model's main runs, so any that stays shuts the face, and limits the growth by assumption. A lack of deposition by the precursor alone, or a window's upper end, is therefore no sign that it's stable. In the other limit, if its carbon can also become graphite with no barrier, which may be too easy, the precursor alone first goes on depositing at 300 °C in rev-vdW-DF2. Only bare C atoms and chains become graphite, so any other fragments can jam the face, and delay that by over 100 K.", "rev-vdW-DF2": 573.0, "r²SCAN+rVV10": 623.0, "optB88-vdW": 573.0, "RPBE": 573.0}], "agreement": {"margin": 25.0, "all methods but RPBE": {"on_each_member's_sign": {"agree": 3, "disagree": 0}, "on_each_pair's_order": {"agree": 1, "disagree": 0, "too_close_to_tell": 2}}, "all methods": {"on_each_member's_sign": {"agree": 3, "disagree": 0}, "on_each_pair's_order": {"agree": 1, "disagree": 0, "too_close_to_tell": 2}}, "r²SCAN+rVV10 against rev-vdW-DF2": {"on_each_member's_sign": {"agree": 3, "disagree": 0}, "on_each_pair's_order": {"agree": 2, "disagree": 0, "too_close_to_tell": 1}, "mean_difference": 33.3, "mean_absolute_difference_as_percent_of_the_mean_size": 5.5, "mean_absolute_difference_in_changes_between_members_as_percent_of_their_mean_size": 33.3}, "optB88-vdW against rev-vdW-DF2": {"on_each_member's_sign": {"agree": 3, "disagree": 0}, "on_each_pair's_order": {"agree": 1, "disagree": 0, "too_close_to_tell": 2}, "mean_difference": -8.33, "mean_absolute_difference_as_percent_of_the_mean_size": 1.4, "mean_absolute_difference_in_changes_between_members_as_percent_of_their_mean_size": 33.3}}}, {"quantity": "the width of the film's window of self-limited growth up to 400 °C, in K (25 for each temperature in it)", "methods_and_checks": ["Our own mean-field simulations of thermal ALD on one face of the film, every 25 °C from 50 to 650 °C, with rate constants from plane-wave DFT: rev-vdW-DF2's structures and vibrations, and each functional's single points. Doses are 10 Pa of the precursor for 2 s and 100 Pa of each co-reactant for 10 s. optB88-vdW is close kin to rev-vdW-DF2, and RPBE has no dispersion, which can give a molecule a false barrier to landing. The model has only the film's own surface and buries free carbon only where a quantity says so, so it can miss the decomposition that ends a real window. It assumes that by-products never return, so that an uphill cycle can run, that a dose of Si or B limits itself, and that just one layer of a compound film can react in a cycle, and mixes freely. It also assumes that H and a co-reactant's own species don't crowd the precursor's, though in DFT's layers they do. Many windows rest on that, so a note gives rev-vdW-DF2's value with shared crowding where it differs. Each cycle has its own list of steps, whose choice can change a carbon-bearing precursor's growth hundreds of times, and decide whether there is any. A full layer can jam, since a step's products need their whole size in it, which can give a false lack of growth. Growth can be very sensitive to those sizes: making one residue 7% smaller cut one cycle's a hundredfold, and giving fragments that differ only in H their own sizes, in place of one, moved some onsets by over 200 K, in several functionals alike. Growth counts as the film's where it's near its composition, the precursor doesn't go on depositing with its residues, and no one foreign solid stays favoured, with over one atom a nm² of its foreign elements on the face, through all the doses (in unlimited growth, the precursor's) of the last cycle, or of most of the last ones where they swing. One usually is after some dose, so a real film may be impure. Growth doesn't count as self-limited where a longer dose of the precursor, or of a co-reactant with Al or Zn, was found to raise the deposit steeply, to several layers. All four functionals put every checked deposition from a halide, a carbonyl or RuO4 too far uphill, by about half of its enthalpy's mean size, so a lack of growth, or etching, may be false even where they agree. This model missed our pass mark against published processes (70% of each outcome right, and temperatures within 50 K, better than guessing their median and 75% in order). So did an earlier version, whose cases guided its changes. It ran at its own doses, on flat faces, and is fitted to no case, but wasn't built blind to any. Growth counted, self-limited or not, at any temperature that the paper tried, unless one foreign solid stayed favoured. The figures are rev-vdW-DF2's. Its new cases are too few for a pass. Of 6 processes that grew the metal, it grew it in 3, but all of those are just old cases with one more dose. In 6 that grew an oxide or a nitride, it grew no metal, but nothing else either. For 7 precursors, its temperatures of decomposition were a mean 219 K from the published ones (42% of the absolute temperature; +162 K with its sign), or 120 K (23%; +40 K) if their carbon can become graphite, against 85 K for guessing their median. Many of the published ones are only upper bounds, and one is disputed. On the old cases, which are no test of the changes, it grew the metal in 19 of the 24 that did (RPBE in 4, and rev-vdW-DF2 in 2 if every adsorbate crowds every other), and wrongly in 3 of the 11 that didn't. It was off by 78 K (16%; +58 K) in 18 lowest reported temperatures of growth, against 47 K for guessing, and by 267 K (50%; +255 K) in 8 of decomposition, or 126 K (24%; +37 K) with graphite, against 86 K. Temperatures outside 50 to 650 °C count as those ends, and without graphite 9 of the 15 precursors didn't decompose below 650 °C. Most of the processes that grew the metal burn the ligands of Ru, Rh or Ir, and none confirms the model's growth from a chloride, or of a silicide or an aluminide. The model also missed our pass mark on published processes for Co, Cu, Ni, Pt, W and four nitrides, with no silicide or aluminide among them. They were listed beforehand, but the model was then changed after runs on closely related cycles, and a few weren't calculated. In rev-vdW-DF2 it grew the metal in 13 of 15 that did (7 if every adsorbate crowds every other, and 4 in RPBE), though two of those were only a Cu precursor's own decomposition. The count stayed at 13 until more of nitrogen's steps were added, which made it 14, but that came after these results had been seen, so the gain is no test. It grew the metal in just 2 of 12 more that had been set aside as poorer tests. It grew a conducting nitride in 2 of 10 that did, and only from 450 °C. Of 28 that gave an oxide, another nitride or nothing, it wrongly grew the conductor in 11 (4 with that crowding), and nothing in 14. With O₂ or O₃ as the only co-reactant, all 12 processes of Co, Cu, Ni and W really gave oxides, but it gave the metal in 7. It was off by a mean 122 K (23% of the absolute temperature; +89 K with its sign) in 11 lowest reported temperatures of growth, most of all on the nitrides, against 79 K for guessing their median. In 11 temperatures of decomposition, many only bounds and none on Cu or Ni, it was off by 264 K (51%; +264 K), or 135 K (26%; +84 K) with graphite, against 66 K. Those figures count as 650 °C the 2 that didn't grow below that, and the 7 that didn't decompose (1 with graphite)."], "members": [{"member": "Ru(0001)", "note": "With shared crowding, 0 K. The precursor's own deposition leaves 0 K of rev-vdW-DF2's window if its carbon can also become graphite with no barrier. At 400 °C, in most or all of the last cycles, rev-vdW-DF2 favours solid C after RuCp2, by 0.91 eV an atom. The model keeps such atoms on top, for another dose to remove, so a real film may be less pure, or that solid. The precursor's carbon has no sink in the model's main runs, so any that stays shuts the face, and limits the growth by assumption. A lack of deposition by the precursor alone, or a window's upper end, is therefore no sign that it's stable. In the other limit, if its carbon can also become graphite with no barrier, which may be too easy, the precursor alone first goes on depositing at 375 °C in rev-vdW-DF2. Only bare C atoms and chains become graphite, so any other fragments can jam the face, and delay that by over 100 K. At 400 °C in rev-vdW-DF2; 375 to 425 °C in optB88-vdW the cycles don't settle, but swing, and their mean is given. Such swings need the model's uniform layer, and may not be real.", "rev-vdW-DF2": 25.0, "r²SCAN+rVV10": 0.0, "optB88-vdW": 0.0, "RPBE": 0.0}, {"member": "Ru(10-11)", "note": "With shared crowding, 0 K. The precursor's own deposition leaves 0 K of rev-vdW-DF2's window if its carbon can also become graphite with no barrier. At 375 °C rev-vdW-DF2 favours solid C after RuCp2, by 0.74 eV an atom. The model keeps such atoms on top, for another dose to remove, so a real film may be less pure, or that solid. The precursor's carbon has no sink in the model's main runs, so any that stays shuts the face, and limits the growth by assumption. A lack of deposition by the precursor alone, or a window's upper end, is therefore no sign that it's stable. In the other limit, if its carbon can also become graphite with no barrier, which may be too easy, the precursor alone first goes on depositing at 325 °C in rev-vdW-DF2. Only bare C atoms and chains become graphite, so any other fragments can jam the face, and delay that by over 100 K.", "rev-vdW-DF2": 75.0, "r²SCAN+rVV10": 0.0, "optB88-vdW": 50.0, "RPBE": 0.0}, {"member": "Ru(10-15)", "note": "With shared crowding, 25 K. The precursor's own deposition leaves 50 K of rev-vdW-DF2's window if its carbon can also become graphite with no barrier. At 325 °C rev-vdW-DF2 favours solid C after RuCp2, by 0.59 eV an atom. The model keeps such atoms on top, for another dose to remove, so a real film may be less pure, or that solid. In the model all sites are alike, and each fragment and top has the best place that was found, so on this face every site can act as the step's edge, and the terraces have no paths of their own. As the precursor lands, a ligand already lets go of much of its hold on the metal, so its binding includes that, and its first barriers aren't those of the whole molecule. Whether a search finds such a form is partly chance, and can make similar precursors' binding differ by over 2 eV. The precursor's carbon has no sink in the model's main runs, so any that stays shuts the face, and limits the growth by assumption. A lack of deposition by the precursor alone, or a window's upper end, is therefore no sign that it's stable. In the other limit, if its carbon can also become graphite with no barrier, which may be too easy, the precursor alone first goes on depositing at 300 °C in rev-vdW-DF2. Only bare C atoms and chains become graphite, so any other fragments can jam the face, and delay that by over 100 K. At 350 °C in RPBE, where no growth is given, Ru starts to deposit within 200 more cycles, though perhaps not as the pure film. A functional was run so long at one temperature at most, so growth may start late at others too. At 250 °C in rev-vdW-DF2; 300 °C in r²SCAN+rVV10; 225 °C in optB88-vdW; 375 °C in RPBE the cycles don't settle, but swing, and their mean is given. Such swings need the model's uniform layer, and may not be real.", "rev-vdW-DF2": 175.0, "r²SCAN+rVV10": 100.0, "optB88-vdW": 200.0, "RPBE": 50.0}], "agreement": {"margin": 25.0, "all methods but RPBE": {"on_each_member's_sign": {"agree": 1, "disagree": 0, "too_close_to_tell": 2}, "on_each_pair's_order": {"agree": 2, "disagree": 0, "too_close_to_tell": 1}}, "all methods": {"on_each_member's_sign": {"agree": 1, "disagree": 0, "too_close_to_tell": 2}, "on_each_pair's_order": {"agree": 2, "disagree": 0, "too_close_to_tell": 1}}, "r²SCAN+rVV10 against rev-vdW-DF2": {"on_each_member's_sign": {"agree": 1, "disagree": 0, "too_close_to_tell": 2}, "on_each_pair's_order": {"agree": 2, "disagree": 0, "too_close_to_tell": 1}, "mean_difference": -58.3, "mean_absolute_difference_as_percent_of_the_mean_size": 63.6, "mean_absolute_difference_in_changes_between_members_as_percent_of_their_mean_size": 33.3}, "optB88-vdW against rev-vdW-DF2": {"on_each_member's_sign": {"agree": 2, "disagree": 0, "too_close_to_tell": 1}, "on_each_pair's_order": {"agree": 3, "disagree": 0}, "mean_difference": -8.33, "mean_absolute_difference_as_percent_of_the_mean_size": 27.3, "mean_absolute_difference_in_changes_between_members_as_percent_of_their_mean_size": 33.3}, "RPBE against rev-vdW-DF2": {"on_each_member's_sign": {"agree": 1, "disagree": 0, "too_close_to_tell": 2}, "on_each_pair's_order": {"agree": 2, "disagree": 0, "too_close_to_tell": 1}, "mean_difference": -75.0, "mean_absolute_difference_as_percent_of_the_mean_size": 81.8, "mean_absolute_difference_in_changes_between_members_as_percent_of_their_mean_size": 66.7}}}]}